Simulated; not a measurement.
{"title": "Ordered monolayers of R–PO(OH)₂ (R = octyl) on bare tetragonal SrTiO₃(001), SrO-ended", "method": "Plane-wave PAW DFT in VASP 6.6.1, at 0 K with no vibrations. rev-vdW-DF2 relaxed the structures, and r²SCAN+rVV10, optB88-vdW and BEEF-vdW are single points on those. The three vdW-DFs use VASP's recommended PAW datasets at 500 eV, and r²SCAN+rVV10 harder ones at 600 eV. The single points have real-space projectors, a dipole correction and on a metal a finer mesh of k-points than the relaxations. Smearing is Gaussian, of 0.15 eV on a metal and otherwise 0.03, and energies are extrapolated to none. At each density, rigid molecules with extended chains were packed from random starts, the learned potential PET-MAD-S with D3 relaxed and varied the best of those, and DFT relaxed the lowest few. The free molecule is the lowest of up to four conformers, with its chain extended. A second search on the potential began from the lowest arrangements of the heads and their protons that it had found with ethyl tails. Where a layer seemed to lie too high it had a further start, which was built from a like layer with another tail or on a like face, or came from a longer search on the potential.", "known_errors": "This kind of calculation missed our marks against measured monolayers, each of which was compared at its measured density, or else at the one with the lowest energy per molecule. For 33 layers the change of work function was off by 0.5 to 0.6 eV (69 to 87%, by the functional), mostly too negative, which is about as poor as guessing one value. Only 8 of those were measured from a clean face, and there rev-vdW-DF2 was off by 0.4 eV (56%). The tilts of 22 were off by 23° (109%), mostly too large. The thicknesses of 13 were off by 18%, and the densities of 18 by 19%, both mostly too small. The energies are unchecked. A second, harder search of 55 random layers found a packing over 0.1 eV lower for 3 of them, by up to 0.3 eV (16%). It moved their changes of work function, which depend strongly on the packing, by about 0.14 eV (12%) on average, and by up to 1.6 eV. Finer k-points moved 16 layers' energies by at most 0.02 eV (0.3% on average). The layer is a perfect crystal with at most three molecules in its cell, on a flat face. So small a cell can space the heads unevenly, which overstates a layer's crowding. A real layer has disordered chains, domains and pinholes, and may rebuild the face, as thiolates do on Cu, Ag and Au by binding adatoms. The search started from the stated form of the head, with acidic protons free to move, so another form may be lower. No barrier to forming the layer, or to its falling apart, was calculated. The energies leave out the entropy that a gas loses on binding, and any solvent, so they don't by themselves say which density forms. ", "face": {"name": "bare tetragonal SrTiO₃(001), SrO-ended", "made": "The slab was cut from the bulk crystal, with 5 planes, of which the lowest 2 are held. Its back is bare and relaxed. It keeps the lattice constants of r²SCAN+rVV10, and was relaxed again in each layer's own cell.", "caveat": "This slab is the plain cut of the crystal's low-temperature form, and leaves out any reconstruction of the real face.", "known_error": "This slab is thin: with four more planes, one layer's change of work function grew by 0.29 eV (12%), and the energy moved by at most 0.05 eV (4%). "}, "molecule": {"formula": "C₈H₁₉O₃P", "smiles": "OP(=O)(O)CCCCCCCC", "R": "octyl"}, "equation": "R–PO(OH)₂ → RPO₃H* + H*", "notation": "* marks what is on the face, and a negative energy is downhill from the clean face and the gas. The H* is on one of the face's anions. A tilt is from the face's normal, and the thickness runs from the clean face's highest atom to each molecule's highest, both other than H, and is averaged over the cell's molecules. The change of work function is that of the vacuum level over the face, against that under the slab. It leaves out band bending.", "layers": [{"molecules_per_nm²": 4.95, "area_per_molecule_Å²": 20.2, "molecules_in_the_cell": 3, "k_points": "3×2", "energy_of_the_equation_per_molecule_eV": {"rev-vdW-DF2": -3.26, "r²SCAN+rVV10": -3.51, "optB88-vdW": -3.7, "BEEF-vdW": -2.77}, "energy_per_area_in_rev-vdW-DF2_eV_per_nm²": -16.1, "change_of_work_function_eV": {"rev-vdW-DF2": 1.72, "r²SCAN+rVV10": 1.92, "optB88-vdW": 1.76, "BEEF-vdW": 1.88}, "tilt_of_each_tail_degrees": [23, 30, 24], "thickness_Å": 12.5, "gauche_bonds_within_the_cell's_tails": 0, "each_molecule's_bonds_to_the_face_Å": ["O–Sr 2.60, O–Sr 2.70, O–Sr 2.72, O–Sr 2.97", "O–Sr 2.44, O–Sr 2.51, O–Sr 2.76", "O–Sr 2.51, O–Sr 2.57"], "packings_relaxed_with_the_potential": 480, "DFT's_other_packings_above_it_eV_per_molecule": [0.03, 0.05, 0.11]}, {"molecules_per_nm²": 3.3, "area_per_molecule_Å²": 30.3, "molecules_in_the_cell": 1, "k_points": "3×3", "energy_of_the_equation_per_molecule_eV": {"rev-vdW-DF2": -3.66, "r²SCAN+rVV10": -3.89, "optB88-vdW": -4.14, "BEEF-vdW": -3.49}, "energy_per_area_in_rev-vdW-DF2_eV_per_nm²": -12.1, "change_of_work_function_eV": {"rev-vdW-DF2": 1.52, "r²SCAN+rVV10": 1.68, "optB88-vdW": 1.55, "BEEF-vdW": 1.68}, "tilt_of_each_tail_degrees": [56], "thickness_Å": 8.9, "gauche_bonds_within_the_cell's_tails": 0, "each_molecule's_bonds_to_the_face_Å": ["O–Sr 2.39, O–Sr 2.50, O–Sr 2.58, O–Sr 2.76, O–Sr 3.09"], "packings_relaxed_with_the_potential": 239, "DFT's_other_packings_above_it_eV_per_molecule": [0.21, 0.25, 0.28], "notes_on_the_results": {"doubts": ["Protons moved as it relaxed. In each cell the molecules have given 2 to the face, where by the equation they give 1. The values are of the relaxed structure.", "One of the face's Sr has moved by 2.2 Å under the layer, and the values include that change of the face."]}}, {"molecules_per_nm²": 2.2, "area_per_molecule_Å²": 45.4, "molecules_in_the_cell": 2, "k_points": "2×2", "energy_of_the_equation_per_molecule_eV": {"rev-vdW-DF2": -3.91, "r²SCAN+rVV10": -4.23, "optB88-vdW": -4.36, "BEEF-vdW": -3.58}, "energy_per_area_in_rev-vdW-DF2_eV_per_nm²": -8.6, "change_of_work_function_eV": {"rev-vdW-DF2": 2.06, "r²SCAN+rVV10": 2.22, "optB88-vdW": 2.08, "BEEF-vdW": 2.17}, "tilt_of_each_tail_degrees": [84, 72], "thickness_Å": 6.3, "gauche_bonds_within_the_cell's_tails": 0, "each_molecule's_bonds_to_the_face_Å": ["O–Sr 2.51, O–Sr 2.58, O–Sr 2.59, O–Sr 2.65, O–Sr 2.68", "O–Sr 2.50, O–Sr 2.61, O–Sr 2.63, O–Sr 2.66, O–Sr 2.70"], "packings_relaxed_with_the_potential": 453, "DFT's_other_packings_above_it_eV_per_molecule": [0.02, 0.02, 0.04, 0.11], "notes_on_the_results": {"doubts": ["Protons moved as it relaxed. In each cell the molecules have given 4 to the face, where by the equation they give 2. The values are of the relaxed structure.", "One of the face's Sr has moved by 1.2 Å under the layer, and the values include that change of the face."]}}], "between_the_densities": {"molecules_per_nm²_with_the_lowest_energy_per_molecule": {"rev-vdW-DF2": 2.2, "r²SCAN+rVV10": 2.2, "optB88-vdW": 2.2, "BEEF-vdW": 2.2}, "one_density_is_within_0.05_eV_of_the_lowest_in_every_method": true, "energy_of_each_added_molecule_eV": {"from 2.20 to 3.30 per nm²": {"rev-vdW-DF2": -3.2, "r²SCAN+rVV10": -3.2, "optB88-vdW": -3.7, "BEEF-vdW": -3.3}, "from 3.30 to 4.95 per nm²": {"rev-vdW-DF2": -2.4, "r²SCAN+rVV10": -2.7, "optB88-vdW": -2.8, "BEEF-vdW": -1.3}}, "note": "An added molecule's energy is a small difference between two layers, which magnifies their errors several times."}, "structure_of_one_layer": {"molecules_per_nm²": 4.95, "cell_Å": [[5.502, 0.0, 0.0], [0.0, 11.005, 0.0], [0.0, 0.0, 42.0]], "atoms_Å": ["Sr 2.75 0.00 1.19 held", "Sr 5.50 2.75 1.19 held", "O 5.50 0.00 1.00 held", "O 2.75 2.75 1.00 held", "Ti 2.75 2.75 2.92 held", "Ti 5.50 0.00 2.92 held", "O 1.31 1.44 2.95 held", "O 4.19 4.06 2.96 held", "O 4.06 1.31 2.96 held", "O 1.44 4.19 2.95 held", "Sr 5.49 2.70 4.98", "Sr 2.75 -0.01 4.99", "O 2.75 2.88 4.96", "O 0.03 -0.03 4.87", "Ti 5.52 0.04 6.98", "Ti 2.77 2.70 6.87", "O 4.21 4.04 7.17", "O 1.29 1.50 6.82", "O 1.48 4.23 7.09", "O 4.06 1.33 6.74", "Sr 2.91 -0.07 9.48", "Sr 5.65 2.67 9.06", "O 5.42 0.01 8.78", "O 2.68 2.34 8.90", "Sr 2.75 5.50 1.19 held", "Sr 5.50 8.26 1.19 held", "O 5.50 5.50 1.00 held", "O 2.75 8.25 1.00 held", "Ti 2.75 8.26 2.92 held", "Ti 5.50 5.50 2.92 held", "O 1.31 6.94 2.95 held", "O 4.19 9.57 2.96 held", "O 4.06 6.82 2.96 held", "O 1.44 9.69 2.95 held", "Sr 5.52 8.31 4.99", "Sr 2.73 5.52 5.01", "O 2.72 8.21 4.95", "O -0.00 5.44 5.02", "Ti 5.49 5.48 6.93", "Ti 2.77 8.32 6.85", "O 4.22 9.52 6.82", "O 1.29 6.97 7.01", "O 1.46 9.69 6.90", "O 4.02 6.79 6.94", "Sr 2.68 5.65 8.89", "Sr 5.53 8.35 8.81", "O 5.54 5.76 9.01", "O 2.91 8.44 8.99", "O 3.89 4.09 10.57", "P 2.82 3.71 11.63", "O 1.43 4.01 11.03", "O 2.90 2.17 11.93", "C 3.14 4.53 13.20", "C 2.20 4.11 14.33", "C 2.50 4.83 15.65", "C 1.40 4.62 16.69", "C 1.66 5.28 18.04", "C 0.49 5.12 19.01", "C 0.74 5.74 20.39", "C -0.46 5.59 21.33", "H 5.22 5.32 9.83", "H 3.13 5.62 13.02", "H 4.19 4.27 13.44", "H 2.27 3.02 14.49", "H 1.15 4.33 14.05", "H 2.62 5.92 15.47", "H 3.47 4.48 16.06", "H 1.24 3.53 16.84", "H 0.44 5.01 16.27", "H 2.58 4.86 18.49", "H 1.86 6.36 17.89", "H -0.42 5.57 18.57", "H 0.26 4.04 19.14", "H 0.98 6.81 20.26", "H 1.63 5.28 20.84", "H -0.26 6.06 22.31", "H -0.69 4.53 21.51", "H -1.36 6.06 20.91", "O -0.36 1.48 11.21", "P 0.11 0.17 11.87", "O -1.15 -0.80 11.71", "O 1.36 -0.47 11.32", "C 0.28 0.54 13.65", "C -1.03 0.54 14.44", "C -0.89 1.16 15.83", "C -2.15 1.00 16.69", "C -2.01 1.63 18.08", "C -3.25 1.43 18.96", "C -3.11 2.05 20.35", "C -4.36 1.87 21.21", "H 3.10 2.99 9.51", "H 0.75 1.55 13.67", "H 1.02 -0.15 14.09", "H -1.40 -0.50 14.53", "H -1.82 1.08 13.88", "H -0.64 2.23 15.73", "H -0.03 0.70 16.36", "H -2.38 -0.08 16.80", "H -3.01 1.44 16.16", "H -1.13 1.20 18.59", "H -1.81 2.71 17.97", "H -4.14 1.86 18.45", "H -3.46 0.34 19.06", "H -2.89 3.13 20.24", "H -2.23 1.61 20.86", "H -4.25 2.35 22.20", "H -4.57 0.80 21.39", "H -5.24 2.30 20.72", "O 7.54 7.01 10.98", "P 6.35 7.18 11.92", "O 5.18 7.93 11.26", "O 5.81 5.77 12.39", "C 6.83 7.97 13.46", "C 5.71 7.91 14.50", "C 6.07 8.48 15.87", "C 4.91 8.33 16.86", "C 5.17 8.94 18.23", "C 3.98 8.78 19.18", "C 4.20 9.39 20.56", "C 2.99 9.23 21.48", "H 3.89 1.84 11.71", "H 7.15 9.00 13.22", "H 7.73 7.44 13.83", "H 5.39 6.86 14.62", "H 4.82 8.45 14.11", "H 6.35 9.55 15.79", "H 6.96 7.96 16.27", "H 4.67 7.25 16.97", "H 4.00 8.79 16.42", "H 6.06 8.47 18.68", "H 5.40 10.01 18.12", "H 3.08 9.24 18.72", "H 3.74 7.70 19.29", "H 4.44 10.46 20.44", "H 5.09 8.92 21.03", "H 3.16 9.72 22.46", "H 2.77 8.17 21.67", "H 2.09 9.69 21.04", "H 2.65 8.05 9.88", "H 4.65 -1.81 11.63", "H 6.19 4.99 11.83"]}, "run_times": ["rev-vdW-DF2 relaxation of a molecule in VASP, with the learned potential PET-MAD-S choosing the steps, 4 runs (31 atoms): 406 to 775 s each on 32 vCPUs (AMD EPYC).", "single points of a molecule in VASP, in rev-vdW-DF2, optB88-vdW, BEEF-vdW (31 atoms): 419 s on 32 vCPUs (AMD EPYC).", "single points of a molecule in VASP, in r²SCAN+rVV10 (31 atoms): 472 s on 32 vCPUs (AMD EPYC).", "search over packings with the learned potential PET-MAD-S and D3, 21 runs (87 to 141 atoms): 1,026 to 2,807 s each on 32 vCPUs (AMD EPYC, Intel Xeon).", "rev-vdW-DF2 relaxation in VASP, with the learned potential PET-MAD-S choosing the steps, 15 runs (55 to 141 atoms): 333 to 5,022 s each on 32 vCPUs (AMD EPYC, Intel Xeon).", "rev-vdW-DF2 relaxation in VASP, with the learned potential PET-MAD-S choosing the steps, 4 runs (24 to 48 atoms): 624 to 1,810 s each on 16 vCPUs (AMD EPYC, Intel Xeon).", "single points in VASP, in rev-vdW-DF2, optB88-vdW, BEEF-vdW, 4 runs (55 to 141 atoms): 226 to 1,937 s each on 32 vCPUs (AMD EPYC, Intel Xeon).", "single points in VASP, in r²SCAN+rVV10, 6 runs (24 to 141 atoms): 388 to 2,876 s each on 32 vCPUs (AMD EPYC, Intel Xeon).", "single points in VASP, in rev-vdW-DF2, with spin, 3 runs (55 to 141 atoms): 237 to 1,507 s each on 32 vCPUs (AMD EPYC).", "single points in VASP, in rev-vdW-DF2, optB88-vdW, BEEF-vdW, 2 runs (24 to 48 atoms): 655 to 1,416 s each on 16 vCPUs (AMD EPYC).", "search over packings with the learned potential PET-MAD-S and D3, 10 runs (37 to 55 atoms): 183 to 628 s each on 16 vCPUs (AMD EPYC)."]}